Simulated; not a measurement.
{"formula": "Ca2Y3S6", "space_group": "C2/m", "property": "orbital make-up of the electronic states", "method": {"name": "r²SCAN, with Löwdin's projections of the states", "program": "our DFT code", "known_error": "In our tests on 61 crystals, our DFT code and VASP agreed within 0.05 eV on a centre and 1 point on a share nine times in ten, but another choice of orbitals often changes a share by 10 to 60% of itself, and typically moves a centre by 0.1 eV, or by 0.3 for an early metal's d and 0.7 for a metal's p."}, "notes": ["Our DFT code projects the states on free atoms' orbitals, made orthogonal by Löwdin's method, and our own script averages over energy, so counts and shares are approximate.", "A shell's centre is the mean energy of the middle 80% of its filled states, over all its element's atoms, and its marks are the means around their 10% and 90% points. Its count includes its share of the bonds, so a formally empty shell has one too.", "Energies are from the Fermi level, and states are counted down to −17 eV. A shell may have gaps between its marks, so its centre is a mean and needn't be a level. Weight in a distant band can pull a mark far out, and the centre too.", "Densities of states are of both spins, and are converged to about 5%, except beside narrow peaks and in dips. Those at the Fermi level are averaged over about 0.1 eV, so beside a steep edge they take in its tail.", "The rest of the states lies in shells that aren't named, such as most elements' outer s, or in no orbital, as between the atoms. Most metals' empty p shells aren't projected on, so their neighbours' counts and shares take in part of that weight.", "The empty d shell of Ca is projected on for the shares, and not for the counts.", "The d shells of Ca and Y are wide enough to take in part of the neighbours' states, so their weight in the filled states and at the Fermi level can be too high."], "structure": {"cell": {"a": 6.828, "b": 11.812, "c": 6.918, "beta": 109.07}, "sites": [["Ca", "4g", 0, 0.1676, 0], ["Y", "2c", 0, 0, 0.5], ["Y", "4h", 0, 0.3364, 0.5], ["S", "4i", 0.2482, 0, 0.2598], ["S", "8j", 0.2423, 0.1697, 0.737]], "relaxed_in": "r²SCAN", "starting_structure": "a guess, made by putting other elements into another crystal's structure, and relaxing or resizing it with learned potentials"}, "values": {"filled_shells": {"Y 4d": {"electrons_per_atom": 1.9, "centre_eV": null, "lower_mark_eV": null, "upper_mark_eV": -1.4}, "S 3p": {"electrons_per_atom": 5.0, "centre_eV": -4.53, "lower_mark_eV": -5.7, "upper_mark_eV": -3.5}}, "states_at_the_fermi_level_per_eV_per_atom": 0.24, "mean_states_per_eV_per_atom_in_ranges_from_the_fermi_level": {"−1.5 to 0 eV": 0.061, "−0.3 to 0 eV": 0.19, "0 to 0.3 eV": 0.31, "0 to 1.5 eV": 0.43}, "shares_at_the_fermi_level_percent": {"Y 4d": 66, "Ca 3d": 19, "S 3p": 9, "the rest": 7}, "states_at_the_fermi_level_per_eV_per_atom_of_its_element": {"Ca 3d": 0.24, "Y 4d": 0.57, "S 3p": 0.039}}, "ground_state": {"method": "r²SCAN", "program": "our DFT code", "energy_above_hull_meV_per_atom": 4, "magnetic_order": "none"}, "notes_on_the_results": {"notes": ["Part of Y 4d lies far down, among the s bands, which pull its lower mark down to −13.3 eV, and can pull its centre too, which comes out at −5.33 eV, so neither is given as a value.", "Within 1.5 eV of the Fermi level the density of states, per eV and atom and averaged over about 0.1 eV, is highest (0.61) at +1.40 eV. Unaveraged, it is under 0.002, as in a gap or a very light band, from about −2.94 to −0.69 eV."]}, "run_times": {"this_property": ["Our DFT code, r²SCAN single point with density of states, 2 runs (11 atoms, 294 k-points, 1,440-point k-mesh for the density of states): 39 to 43 s each on 16 vCPUs (AMD EPYC).", "Of these, the runs added for the analysis of the shells (methods run: r²SCAN) used 10 vCPU-minutes.", "Of these, the runs added for the analysis of the Fermi level (methods run: r²SCAN) used 11 vCPU-minutes.", "A calculation may also rest on runs that weren't added for it."]}}